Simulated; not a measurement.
{"reaction": "WO2Cl2 + CH3CH2OH → WO2(CH3CH2O)Cl + HCl", "what": "Protolysis in the gas: the CH3CH2O of CH3CH2OH takes the place of Cl on W, and that leaves with its H.", "about": "One reaction of two uncharged molecules in the gas. The first is a precursor for atomic layer or chemical vapour deposition, a fragment of one or the product of its earlier exchanges, and the other a co-reactant, etchant, by-product or radical that it may meet. Such reactions run where doses overlap, and are only analogues of those on a surface. The reaction was listed by rule, so the same pair may react faster in another way, and its molecules may never have been made. Each is taken as a monomer, though some, such as BH3 and many of Al's, dimerise. Formulas show which atoms are joined, and no multiple bonds.", "method": {"program": "PySCF 2.15.1, in Gaussian basis sets with density fitting. Elements beyond Kr have scalar-relativistic core potentials, and lighter ones no relativity.", "search": "The learned potential OrbMol-v2 searched each molecule's shapes, conformers and spins. It sought the path from random guesses with the bonds half made, and by drawing the free molecules together, and followed each saddle down on both sides. Isomers of one complex are taken to interconvert freely.", "structures": "The lowest few forms of each molecule and the lowest path's saddles were relaxed in ωB97X-D3(BJ), in def2-TZVP with def2-SVP on C and H. So were that path's intermediates, and the reactants' complex and the deepest one where the potential binds them by over 34 kJ/mol, in one whole spin. That functional also gave the harmonic vibrations (by finite differences), the dipoles, the Mayer bond orders and the Hirshfeld charges, whose free atoms are spherical, spin-restricted Hartree–Fock ones.", "energies": "Single points on those structures in def2-TZVPD, with no counterpoise correction. ωB97M-V is the main method, and each molecule has the spin that is lowest in it. Open shells are unrestricted, and so is a singlet saddle, pair's complex or molecule with a partly filled d shell, where ωB97X-D3(BJ) finds that lower. Those states were tested for stability only in that functional, from which the others start. The d⁰ molecules of Cr, Ru and Os were tested too, unless a doubt says otherwise, but are taken as open shells only where all four functionals prefer that by 8 kJ/mol or more, since exact exchange favours it. Other singlet molecules are restricted and untested. r²SCAN has no exact exchange, and usually puts barriers too low. Spin–orbit coupling is left out, but for the levels of free O, OH and halogen atoms, which are from separate first-order PBE0 runs in our DFT code.", "CCSD(T)": "On restricted Hartree–Fock orbitals with a frozen core, in def2-TZVPP, plus MP2's change on going to def2-QZVPP. It isn't extrapolated to a complete basis. Transition metals' outer s and p shells, and the d shells of Ga to Br and In to I, are correlated in these valence bases with no counterpoise correction, which overbinds their saddles and complexes (by up to 26 kJ/mol, or 39%, in a few tests in MP2).", "thermal_terms": "Ideal gases at 1 bar, of rigid rotors with unscaled harmonic vibrations, each in one conformer. The entropy of modes under about 100 cm⁻¹ is damped by Grimme's formula. All the methods share these terms.", "rates": "Transition-state theory from the free reactants over each saddle, with Eckart's tunnelling. That is in series with their meeting, as hard spheres 5 Å across, and with the products' parting, by detailed balance with such a meeting (or for a single product, with its falling apart at kT/h). They're forward rates, in the limit of high pressure, with any complex in a steady state. An error of 10 kJ/mol changes one eightfold at 300 °C. The shared entropies' error can be tenfold too, and isn't in the spread."}, "known_errors": ["Against measurements on small molecules, ωB97M-V missed three of our five marks. Its reaction enthalpies are off by 7 kJ/mol on average (8%) in 27 cases with no transition metal, which passed, and by 20 (24%) in 14 with one, which missed. Its 16 rates of abstraction are off threefold on average, which passed. Its 12 other rates are off twentyfold, and their changes between like cases by 106%, which missed. The worst are its only two of transition metals: Ti(NMe2)4 with NH3 is ten million times too slow, for no known reason, and Fe(CO)4 with H2, which changes spin, 20,000 times too fast. Its 20 activation energies are off by 7 kJ/mol (42%), which missed. In that order CCSD(T), which lacks that Ti case, is off by 6%, 16%, elevenfold, eightfold and 21%. Four more cases have no calculated rate. Nearly all the rates are of silanes and germanes, and none is of Mo, W, Ru, Rh or Ir, nor of an exchange between centres, a silylation, an addition to an oxo or a transfer of O.", "In 47 random cases with a rate, most of them small, a separate search from other random starts gave one over ten times higher in 1 (2%), by 300,000 times, and over ten times lower in 2.", "DFT refines only the potential's lowest saddle for a stage, unless that fails. "], "molecules": {"WO2Cl2": {"spin": "singlet", "reacting_bonds": ["W–Cl 2.25 Å, order 1.09"], "charges_e": ["W +0.78"], "dipole_D": 1.84, "symmetry_number": 2}, "CH3CH2OH": {"spin": "singlet", "reacting_bonds": ["H–O 0.96 Å, order 0.98"], "dipole_D": 1.66, "symmetry_number": 1}, "WO2(CH3CH2O)Cl": {"spin": "singlet", "reacting_bonds": ["W–O 1.85 Å, order 1.10"], "charges_e": ["W +0.82"], "dipole_D": 4.38, "symmetry_number": 1}, "HCl": {"spin": "singlet", "reacting_bonds": ["H–Cl 1.28 Å, order 0.99"], "dipole_D": 1.26, "symmetry_number": 1}}, "reaction_enthalpy_at_298_K_kJ_mol": {"ωB97M-V": -7.1, "PW6B95-D3(BJ)": -3.6, "PBE0-D3(BJ)": -2.3, "r²SCAN-D4": -5.7, "CCSD(T)": -7.4, "range": "5.1 kJ/mol, of values near zero", "signs": "agree"}, "of_which_zero_point_kJ_mol": -10.2, "reaction_entropy_at_298_K_J_mol_K": -15.3, "ωB97M-V_reaction_free_energy_at_1_bar_kJ_mol": {"100 °C": -0.7, "200 °C": 1.6, "300 °C": 3.9, "400 °C": 6.3}, "paths": [{"whole_spin": "singlet", "tries": 264, "path": "The lowest found. A lower one may exist.", "stages": [{"saddle_between": "the reactants' complex and the products' complex, by descents in DFT", "imaginary_mode_cm-1": "652i", "enthalpy_over_the_free_reactants_at_298_K_kJ_mol": {"ωB97M-V": 12.6, "PW6B95-D3(BJ)": 16.3, "PBE0-D3(BJ)": 9.1, "r²SCAN-D4": 1.7, "CCSD(T)": 9.0, "range": "14.6 kJ/mol, 150% of their mean size", "signs": "too near zero to tell"}, "of_which_zero_point_kJ_mol": -9.1, "entropy_at_298_K_J_mol_K": -171.3, "parting": ["W–Cl 2.75 Å, order 0.38", "H–O 1.32 Å, order 0.28"], "forming": ["W–O 1.97 Å, order 0.76", "H–Cl 1.45 Å, order 0.65"], "charge_on_the_first_reactants_atoms_e": -0.13, "structure_Å": "W 0.00 0.00 0.00; Cl -1.26 1.79 0.63; Cl -0.68 0.76 -2.55; O -0.02 -0.96 1.40; O 1.61 0.46 -0.18; C 1.44 -3.03 -1.28; H 1.99 -2.49 -0.49; H 1.71 -4.10 -1.22; H 1.77 -2.65 -2.26; C -0.06 -2.86 -1.11; H -0.62 -3.41 -1.89; H -0.40 -3.21 -0.12; O -0.44 -1.48 -1.23; H -0.59 -0.66 -2.26"}], "lowest_complexes_found": [{"what": "the reactants' complex", "enthalpy_over_the_free_reactants_at_298_K_kJ_mol": {"ωB97M-V": -56.5, "PW6B95-D3(BJ)": -52.3, "PBE0-D3(BJ)": -50.8, "r²SCAN-D4": -54.4, "range": "5.7 kJ/mol, 11% of their mean size", "signs": "agree"}, "entropy_at_298_K_J_mol_K": -167.7, "parting": ["W–Cl 2.35 Å, order 0.89", "H–O 0.97 Å, order 0.93"], "forming": ["W–O 2.24 Å, order 0.35", "H–Cl 2.42 Å, order 0.04"], "charge_on_the_first_reactants_atoms_e": -0.26}]}], "rates": {"°C": [100, 200, 300, 400], "log10_rate_constant_cm3_per_molecule_and_s": {"ωB97M-V": [-17.1, -16.7, -16.4, -16.1], "PW6B95-D3(BJ)": [-17.6, -17.1, -16.7, -16.4], "PBE0-D3(BJ)": [-16.6, -16.3, -16.1, -15.9], "r²SCAN-D4": [-15.6, -15.5, -15.4, -15.3], "CCSD(T)": [-16.6, -16.3, -16.0, -15.9], "range": [2.0, 1.6, 1.3, 1.1]}, "ωB97M-V_log10_chance_per_collision": [-7.6, -7.3, -7.0, -6.8], "ωB97M-V_limited_at_300_°C_by": "a saddle", "ωB97M-V_tunnelling_factor_at_the_highest_saddle": [1.3, 1.2, 1.1, 1.1]}, "run_times": ["search over shapes, conformers and spins, with the learned potential OrbMol-v2, 4 runs (2 to 12 atoms): 10 to 51 s each on 4 vCPUs (AMD EPYC, Intel Xeon).", "ωB97X-D3(BJ) relaxations and vibrations, and single points in four functionals, in PySCF, 2 runs (5 to 12 atoms): 180 to 1,001 s each on 8 vCPUs (AMD EPYC, Intel Xeon).", "ωB97X-D3(BJ) relaxations and vibrations, and single points in four functionals, in PySCF, 2 runs (2 to 9 atoms): 8 to 112 s each on 4 vCPUs (AMD EPYC, Intel Xeon).", "search for a reaction's path, with the learned potential OrbMol-v2, 2 runs (14 atoms): 265 to 486 s each on 16 vCPUs (Intel Xeon).", "ωB97X-D3(BJ) saddle search and vibrations, and single points in four functionals, in PySCF (14 atoms): 2,792 s on 8 vCPUs (AMD EPYC).", "ωB97X-D3(BJ) relaxation of a complex, its vibrations, and single points in four functionals, in PySCF (14 atoms): 1,060 s on 8 vCPUs (Intel Xeon).", "CCSD(T) in a triple-zeta basis, and MP2 in that and a quadruple-zeta one, in PySCF (14 atoms): 2,381 s on 32 vCPUs (AMD EPYC).", "CCSD(T) in a triple-zeta basis, and MP2 in that and a quadruple-zeta one, in PySCF (5 atoms): 248 s on 8 vCPUs (AMD EPYC).", "CCSD(T) in a triple-zeta basis, and MP2 in that and a quadruple-zeta one, in PySCF, 2 runs (2 to 9 atoms): 4 to 73 s each on 4 vCPUs (AMD EPYC, Intel Xeon).", "CCSD(T) in a triple-zeta basis, and MP2 in that and a quadruple-zeta one, in PySCF (12 atoms): 1,308 s on 16 vCPUs (AMD EPYC)."]}